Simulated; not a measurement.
{"formula": "Sr3Sc2TeO9", "space_group": "P-3m1", "property": "elastic stiffness", "method": {"name": "r²SCAN, from the stresses under small strains with the atoms relaxed, at 0 K", "program": "dft", "known_error": "In our tests of r²SCAN on semiconductors and insulators without moments, the bulk modulus was typically 6% from the measured one (167 crystals), and the shear modulus 4%, mostly too high (57)."}, "notes": ["The values leave out spin–orbit coupling.", "The remaining notes are on the crystal's structure and ground state.", "The gap in r²SCAN is typically 20 to 30% too narrow, by our tests."], "caution": "Some of these results are doubtful; see the notes after them.", "values": {"bulk_modulus_GPa": null, "shear_modulus_GPa": null, "young_modulus_GPa": null, "poisson_ratio": null, "elastically_stable": null, "elastic_constants_GPa": null, "density_g_per_cm3": 5.24}, "structure": {"cell": {"a": 5.71, "c": 7.01}, "sites": [["Sr", "1a", 0, 0, 0], ["Sr", "2d", "1/3", "2/3", 0.3109], ["Sc", "2d", "1/3", "2/3", 0.8385], ["Te", "1b", 0, 0, 0.5], ["O", "3e", 0.5, 0, 0], ["O", "6i", 0.1582, 0.8418, 0.6572]], "relaxed_in": "r²SCAN", "starting_structure": "a guess, made by putting other elements into another crystal's structure, and relaxing or resizing it with learned potentials"}, "ground_state": {"method": "r²SCAN", "program": "dft", "energy_above_hull_meV_per_atom": 0, "magnetic_order": "none"}, "notes_on_the_results": {"notes": ["A strain of about 1% moves atoms by up to 0.25 Å, too far for the stresses to be taken as linear in it, so there are no reliable elastic constants. The crystal is very soft along that motion, or unstable. Atoms of the site O2, counting that element's sites in the structure's order, move furthest, one of them roughly along [011], under the strain ε₃ = +1%, ε₄ = +0.8%, ε₅ = −1.3% (x along a and y in the plane of a and b).", "A linear fit to the stresses all the same gives, in GPa, C₁₁ = 222, C₁₂ = 111, C₁₃ = 89.5, C₃₃ = 282, C₄₄ = 74.7, C₁₄ = 16.9 (atoms relaxed under strains of about 1%, x along a and y in the plane of a and b). Hill's mean of those gives a bulk modulus of 145 GPa and a shear modulus of 66.7 GPa. These numbers may be far off, and don't count as results."]}, "run_times": {"this_property": ["r²SCAN relaxation in a fixed cell for the elastic constants, 4 runs (15 atoms, 100 k-points, 7 steps): 16 to 18 s each on 16 vCPUs (AMD EPYC), summing to 70 s."]}}